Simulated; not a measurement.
{"formula": "Fr2AgInF6", "space_group": "Fm-3m", "property": "electric field gradients and quadrupole couplings", "method": {"name": "r²SCAN", "program": "dft", "known_error": "In our tests on 74 crystals, 83 quadrupole couplings of various elements lay typically 10% from the measured ones, and within 25% four times in five, though small ones can be far off."}, "notes": ["The gradients are for atoms at rest. Vzz is the tensor's principal value of largest size.", "Spin–orbit coupling is left out, which can move the gradients at and beside In. In our tests it moved some heavy elements' by next to nothing, and Bi's in Bi₂Se₃ by over half.", "The remaining notes are on the crystal's structure and ground state.", "Nearly all the compounds of Fr from which the hull is built are copies of like elements' compounds, so a missing competing phase is likelier than usual.", "r²SCAN puts Cu's and Ag's filled d levels too high, so such a compound's gap is typically 1 to 2 eV too narrow, and can close."], "values": {"sites": {"Fr": {"Vzz_1e21_V_per_m2": 0.0}, "Ag": {"Vzz_1e21_V_per_m2": 0.0}, "In": {"Vzz_1e21_V_per_m2": 0.0}, "F": {"Vzz_1e21_V_per_m2": 9.46, "asymmetry": 0.0, "Vzz_axis": "along ⟨100⟩ (towards a neighbouring In)"}}}, "structure": {"cell": {"a": 9.139}, "sites": [["Fr", "8c", 0.25, 0.25, 0.25], ["Ag", "4a", 0, 0, 0], ["In", "4b", 0.5, 0.5, 0.5], ["F", "24e", 0.2711, 0, 0]], "relaxed_in": "r²SCAN", "starting_structure": "a guess, made by putting other elements into another crystal's structure, with its cell estimated from like compounds, by learned potentials and a fit to DFT's volumes"}, "ground_state": {"method": "r²SCAN", "program": "dft", "energy_above_hull_meV_per_atom": 0, "magnetic_order": "none"}, "notes_on_the_results": {"notes": ["Among the atoms of F, Vzz lies along 3 different directions.", "By Löwdin's projections, F's p orbital along the axis of Vzz holds 1.82 electrons, and the two across it 1.95 each on average. These counts move charge from anions to cations, so they compare only between sites with like neighbours, and to about 0.03 electron. In our tests an imbalance of under 0.2 electron followed the gradient poorly."]}, "run_times": {"this_property": ["r²SCAN single point with electric field gradients (10 atoms, 6×6×6 k-mesh): 12 s on 4 vCPUs (Intel Xeon).", "r²SCAN single point (10 atoms, 6×6×6 k-mesh): 14 s on 4 vCPUs (Intel Xeon).", "Together these used 1.7 vCPU-minutes."]}}